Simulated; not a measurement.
{"material": "amorphous As₂₉Ge₁₀Se₆₁", "family": "chalcogenide glasses", "design": {"Ge": 10, "As": 29, "Sb": 0, "Si": 0, "Ga": 0, "chalcogens": {"Se": 100}}, "nominal_atomic_percent": {"As": 29, "Ge": 10, "Se": 61.0}, "method": "One small cell of this glass, which a learned potential quenched from the melt. r²SCAN-D3 in the DFT code relaxed the atoms without spin, in a cell whose volume the potential had set, and HSE06 was run on the result. A gap lies between a cell's highest filled and lowest empty levels at Γ. The gap without tail states leaves about four orbitals per hundred atoms out of each band. The formation energy is from the elements' crystals, with no correction. The quench is many orders of magnitude faster than any real melt's, and the glass has no hydrogen or pores, so a deposited film may be denser or lighter. This composition may crystallise or unmix when it is really melted. In tests r²SCAN-D3 lowered the potential's resting cells by 20 to 75 meV/atom, so the potential's structures are approximate.", "check_against_measurements": "None of these values has been checked against measurements.", "atoms_in_the_cell": {"As": 22, "Ge": 8, "Se": 47}, "shows_crystalline_order": false, "formation_energy_ev_per_atom": -0.088, "r2scan_gap_ev": 1.303, "r2scan_gap_without_tail_states_ev": 1.776, "hse06_gap_ev": 1.849, "hse06_gap_without_tail_states_ev": 2.327, "relaxation": {"converged": true, "steps": 10, "energy_change_ev": -1.291, "largest_force_left_ev_per_angstrom": 0.035}, "structure_from_the_learned_potential": {"cubic_cell_side_angstrom": 13.386, "positions_angstrom": {"As": [[4.652, 2.917, 4.387], [12.883, 7.145, 3.903], [9.087, 4.688, 0.857], [3.065, 13.213, 5.619], [12.261, 3.703, 12.619], [11.572, 13.211, 12.012], [12.752, 7.921, 9.726], [12.062, 7.189, 13.27], [3.816, 2.099, 12.061], [12.319, 2.804, 7.484], [8.815, 3.668, 6.727], [1.546, 8.164, 6.756], [9.194, 8.404, 8.259], [12.48, 7.841, 6.329], [1.616, 12.704, 12.838], [10.943, 0.731, 4.866], [10.074, 2.633, 13.173], [12.894, 2.162, 2.311], [7.759, 0.323, 12.152], [3.818, 4.43, 7.269], [2.737, 9.788, 1.211], [7.646, 10.334, 8.782]], "Ge": [[0.166, 11.389, 5.748], [6.045, 9.909, 2.903], [10.558, 8.746, 2.458], [6.6, 2.795, 1.353], [5.22, 11.085, 13.108], [6.903, 5.664, 8.27], [6.156, 11.76, 6.347], [1.522, 3.56, 9.734]], "Se": [[8.119, 3.771, 2.89], [10.551, 6.642, 3.549], [3.759, 9.356, 12.448], [11.984, 2.865, 4.454], [7.275, 3.342, 8.581], [12.505, 11.941, 10.144], [11.118, 5.626, 11.681], [7.654, 8.775, 4.24], [7.117, 10.194, 0.791], [7.015, 0.46, 1.074], [3.891, 4.508, 12.268], [1.356, 12.523, 10.424], [12.872, 9.233, 2.68], [4.635, 6.35, 8.451], [4.162, 8.477, 2.689], [10.734, 1.293, 1.641], [5.764, 12.011, 4.012], [12.762, 12.733, 3.942], [9.482, 11.982, 12.308], [8.413, 11.886, 7.083], [1.267, 12.891, 7.226], [2.464, 2.067, 4.965], [1.964, 9.929, 5.161], [11.006, 0.778, 7.301], [11.686, 10.089, 6.446], [8.084, 6.976, 9.85], [4.332, 3.064, 2.003], [3.773, 12.022, 1.414], [4.861, 0.187, 7.21], [3.388, 2.096, 9.67], [10.097, 8.608, 0.139], [7.854, 5.831, 6.108], [0.128, 8.549, 11.92], [1.753, 5.121, 11.532], [9.298, 10.36, 3.618], [5.681, 9.724, 7.496], [4.025, 5.181, 4.989], [1.468, 4.85, 7.717], [10.727, 9.298, 9.879], [12.852, 12.044, 0.312], [12.877, 2.348, 9.813], [7.098, 4.223, 12.901], [1.626, 1.725, 13.06], [12.861, 4.408, 1.446], [5.887, 12.402, 11.251], [1.199, 9.302, 8.847], [10.692, 4.542, 7.968]]}}, "structure_relaxed_by_dft": {"cubic_cell_side_angstrom": 13.386, "positions_angstrom": {"As": [[4.773, 3.009, 4.395], [12.847, 6.912, 4.31], [9.151, 4.704, 0.967], [3.035, 13.15, 5.519], [12.217, 3.62, 12.6], [11.55, 13.245, 11.705], [12.942, 7.817, 9.87], [12.08, 7.081, 13.385], [3.72, 2.378, 12.123], [12.395, 2.71, 7.221], [8.749, 3.534, 6.581], [1.66, 8.269, 6.909], [9.303, 8.191, 8.358], [12.639, 7.865, 6.626], [1.689, 12.653, 12.401], [10.67, 0.654, 4.736], [9.991, 2.662, 13.148], [12.819, 2.032, 2.281], [7.766, 0.558, 11.943], [3.838, 4.325, 7.172], [2.922, 10.051, 1.359], [7.634, 10.001, 8.949]], "Ge": [[0.033, 11.425, 5.646], [6.263, 10.017, 2.984], [10.723, 8.661, 2.6], [6.592, 2.946, 1.311], [5.377, 11.236, 13.171], [6.899, 5.468, 8.387], [6.169, 11.595, 6.533], [1.402, 3.647, 9.622]], "Se": [[8.11, 3.73, 2.941], [10.484, 6.675, 3.897], [3.826, 9.546, 12.556], [11.675, 2.79, 4.273], [7.491, 3.177, 8.645], [12.365, 11.902, 9.907], [11.106, 5.638, 11.728], [7.851, 8.766, 4.208], [7.321, 10.493, 0.897], [7.185, 0.651, 0.91], [3.5, 4.743, 12.406], [1.103, 12.865, 10.045], [13.092, 8.815, 2.852], [4.64, 6.083, 8.604], [4.328, 8.688, 2.826], [10.792, 1.079, 1.311], [5.971, 12.066, 4.206], [12.299, 12.397, 3.75], [9.394, 12.119, 11.88], [8.239, 11.967, 7.625], [0.958, 13.305, 6.787], [2.629, 2.091, 4.995], [1.972, 10.052, 5.33], [10.862, 0.816, 7.147], [11.762, 10.062, 6.66], [8.005, 6.887, 9.926], [4.335, 2.984, 2.047], [3.998, 12.226, 1.458], [4.681, 13.305, 7.291], [3.304, 2.223, 9.76], [10.132, 8.484, 0.325], [7.657, 5.657, 6.16], [0.128, 8.538, 12.089], [1.446, 5.238, 11.399], [9.533, 10.368, 3.735], [5.786, 9.433, 7.454], [3.957, 5.237, 4.936], [1.504, 4.812, 7.541], [10.766, 9.016, 10.072], [13.016, 12.103, 13.384], [12.662, 2.62, 9.651], [7.088, 4.543, 13.017], [1.648, 1.635, 13.062], [12.796, 4.318, 1.455], [5.903, 12.497, 11.248], [1.31, 9.313, 9.06], [10.823, 4.577, 7.245]]}}, "run_times": ["a learned potential's quench at 0.5 K/ps in LAMMPS, 4 melts to a run, 4 runs (400 atoms): 4,540 to 6,723 s each on 4 vCPUs (AMD EPYC).", "a learned potential's quench of 6 small cells in LAMMPS (82 atoms): 177 s on 4 vCPUs (AMD EPYC).", "r²SCAN-D3 relaxation, 6 runs (77 to 82 atoms): 105 to 605 s each on 16 vCPUs (AMD EPYC, Intel Xeon).", "r²SCAN-D3 single point, 6 runs (77 to 82 atoms): 7 to 19 s each on 16 vCPUs (AMD EPYC, Intel Xeon).", "HSE06 single point, 6 runs (77 to 82 atoms): 38 to 56 s each on 16 vCPUs (AMD EPYC, Intel Xeon)."]}